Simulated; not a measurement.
{"formula": "Pt2ZrGa", "space_group": "Fm-3m", "property": "Bader charges", "method": {"name": "r²SCAN, with Bader's analysis of the density", "program": "our DFT code", "known_error": "In our tests on over 100 crystals, our DFT code's and VASP's mean charges of an element differed by 0.01 e in the median, and by about 0.3 e at most, in perchlorates, where our DFT code's match a calculation with all the electrons."}, "notes": ["A Bader charge is not an oxidation state: in a salt it's usually smaller, and in an alloy it also counts how the atoms share the space.", "Our own script averages the atoms' charges, and gives any maximum of the density on a bond between two like atoms of a non-metal or metalloid to those atoms.", "Electrons between the atoms, as in an electride, count as an atom's unless the density has a maximum there.", "The values leave out spin–orbit coupling."], "structure": {"cell": {"a": 6.458}, "sites": [["Pt", "8c", 0.25, 0.25, 0.25], ["Zr", "4a", 0, 0, 0], ["Ga", "4b", 0.5, 0.5, 0.5]], "relaxed_in": "r²SCAN", "starting_structure": "a guess, made by putting other elements into a known structure and scaling its cell"}, "values": {"mean_charges_e": {"Pt": -1.2, "Zr": 1.87, "Ga": 0.54}, "mean_basin_volumes_Å3": {"Pt": 21.1, "Zr": 12.1, "Ga": 13.0}}, "ground_state": {"method": "r²SCAN", "program": "our DFT code", "energy_above_hull_meV_per_atom": 194, "magnetic_order": "none"}, "notes_on_the_results": {"notes": ["The remaining notes are on the crystal's structure and ground state.", "The crystal lies 194 meV per atom above another structure of this formula, one from our own calculations in space group P6_3/mmc."]}, "run_times": {"this_property": ["Our DFT code, r²SCAN single point with Bader charges (4 atoms, 15×15×15 k-mesh): 10 s on 4 vCPUs (Intel Xeon)."]}}